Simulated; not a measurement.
{"series": "Adsorption of the radicals CH3, NH2, OH and F on bare α-Al₂O₃(0001)", "what_changes": "the element", "about": "These values are gathered from the members' own records, and the series may have further members that aren't given here. A pair of members is compared in the methods that have both. The methods disagree on it if two put it in opposite orders, each by more than any stated margin, and it's otherwise too close to tell if one is within that margin. Signs are counted likewise. A percentage is null where the mean size is within the margin. Agreement between methods doesn't show that they're right.", "quantities": [{"quantity": "adsorption energy, in eV", "methods_and_checks": ["Plane-wave PAW DFT, with one adsorbate in a periodic slab's cell. A learned potential proposed the poses, r²SCAN+rVV10 relaxed the best, and the other functionals took its lowest structure, which they relaxed again on metals and left as it was elsewhere, so another form may be lower in them. Each value is for the lowest structure found in which the adsorbate stays whole, counted from the clean slab and the free adsorbate, and is negative for binding. A member that reacted in every start, or in effect in its lowest structure, is missing. Reactions weren't searched for and no barrier was calculated, so a member with no remark on a lower product may be only metastable too. Members can also differ in their cell, as each one's coverage shows, and unlike surfaces in their slab's thickness and in how fully they're ended."], "members": [{"member": "CH3", "note": "0.7 per nm²; C bonded to the surface's Al at 2.27 Å; its class is unchecked against measurements", "r²SCAN+rVV10": -0.67, "rev-vdW-DF2": -0.69, "RPBE-D3": -0.63, "HSE06-D3": -0.65, "ωB97M-V": -0.57}, {"member": "NH2", "note": "0.7 per nm²; N bonded to the surface's Al at 1.90 Å; its class is unchecked against measurements", "r²SCAN+rVV10": -1.72, "rev-vdW-DF2": -1.79, "RPBE-D3": -1.64, "HSE06-D3": -1.58, "ωB97M-V": -1.45}, {"member": "OH", "note": "0.7 per nm²; O bonded to the surface's Al at 1.73 Å; its class is unchecked against measurements", "r²SCAN+rVV10": -2.11, "rev-vdW-DF2": -2.39, "RPBE-D3": -2.2, "HSE06-D3": -1.66, "ωB97M-V": -1.48}, {"member": "F", "note": "0.7 per nm²; F bonded to the surface's Al at 1.66 Å; its class is unchecked against measurements; its own record has a doubt", "r²SCAN+rVV10": -3.41, "rev-vdW-DF2": -3.84, "RPBE-D3": -3.61, "HSE06-D3": -2.61}], "agreement": {"margin": 0.05, "all methods": {"on_each_member's_sign": {"agree": 4, "disagree": 0}, "on_each_pair's_order": {"agree": 5, "disagree": 0, "too_close_to_tell": 1}}, "rev-vdW-DF2 against r²SCAN+rVV10": {"on_each_member's_sign": {"agree": 4, "disagree": 0}, "on_each_pair's_order": {"agree": 6, "disagree": 0}, "mean_difference": -0.2, "mean_absolute_difference_as_percent_of_the_mean_size": 10.1, "mean_absolute_difference_in_changes_between_members_as_percent_of_their_mean_size": 16.7}, "RPBE-D3 against r²SCAN+rVV10": {"on_each_member's_sign": {"agree": 4, "disagree": 0}, "on_each_pair's_order": {"agree": 6, "disagree": 0}, "mean_difference": -0.0425, "mean_absolute_difference_as_percent_of_the_mean_size": 5.2, "mean_absolute_difference_in_changes_between_members_as_percent_of_their_mean_size": 11.3}, "HSE06-D3 against r²SCAN+rVV10": {"on_each_member's_sign": {"agree": 4, "disagree": 0}, "on_each_pair's_order": {"agree": 6, "disagree": 0}, "mean_difference": 0.353, "mean_absolute_difference_as_percent_of_the_mean_size": 17.8, "mean_absolute_difference_in_changes_between_members_as_percent_of_their_mean_size": 30.8}, "ωB97M-V against r²SCAN+rVV10": {"on_each_member's_sign": {"agree": 3, "disagree": 0}, "on_each_pair's_order": {"agree": 2, "disagree": 0, "too_close_to_tell": 1}, "mean_difference": 0.333, "mean_absolute_difference_as_percent_of_the_mean_size": 22.2, "mean_absolute_difference_in_changes_between_members_as_percent_of_their_mean_size": 36.8}}}]}